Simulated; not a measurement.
{"property": "nucleation of a metal on a surface: a small cluster, flat against heaped", "metal": "Pd", "atoms": 3, "substrate": "monolayer MoSe₂", "series": ["Pd clusters on monolayer MoSe₂, by the number of atoms", "Clusters of 3 atoms on monolayer MoSe₂, by the metal", "Clusters of 3 Pd atoms, by the substrate"], "slab": "It's one free-standing layer. Its cell has 48 atoms.", "method": "Plane-wave PAW DFT, with a dipole correction, a 2×2 k-mesh and 0.03 eV of Gaussian smearing, from which the energies are extrapolated to none. r²SCAN+rVV10 (cutoff 450 eV) chose the structures. PBEsol (420 eV) and rev-vdW-DF2 (420 eV) relaxed those again wherever they give a value, with no wider search. Each of these has its own lattice constant. In the DFT code each final energy had a search for lower electronic states with collinear spins, which doesn't try every magnetic order. There is no spin–orbit, zero-point or thermal term, and no vibrations were calculated. The free atom is in each method's lowest state, which needn't be the real atom's.", "search": "The learned potentials PET-MAD-S v1.6.0 and PET-OMat-S v1.0.0 (with D3) and a third one relaxed 390 random, grown and altered starts, and any that split or came within 4.3 Å of its periodic image was dropped. r²SCAN+rVV10 at 450 eV on a 1×1 k-mesh shifted off Γ began to relax 12 of their low structures, and went on with 6, of which 4 had the full settings. A potential also chose some of the relaxations' steps, but every structure here ends on DFT's own forces (at most 0.06 eV/Å, or 0.08 in the other relaxed methods).", "definitions": "A cluster is heaped if an atom sits on top of others, or stands over 1.2 Å above one and clearly further from the slab, so an upright one counts. Any other is called flat, and can be tilted, puckered or even three-dimensional. Either may be a saddle. One under which a bond of the slab has parted counts apart, as reacted. Reactions, alloying and defects weren't searched for. But for their difference, the energies are of the lower of flat and heaped, and a positive binding is a gain.", "known_errors": "This method missed our own marks against measurements. In r²SCAN+rVV10, dimers' binding on metals had a median error of 47% (0.09 eV; always guessing the measured median gives 34%), too strong in 6 of 14, with the right sign in 10 of 11 changes over 0.1 eV. Lone atoms' binding, nearly all on metals, had a median error of 26% (0.53 eV; always guessing the measured median gives 15%), too strong in 21 of 26, with the right sign in 48 of 62 changes over 0.1 eV. Whether the flat cluster of six is the lower gave the observed wetting in 50 of 59 pairs, and wrongly said 'wets' in 9 and 'does not wet' in 0, while guessing that metals alone are wetted gets 50. No nitride, silica or passivated face was among these. A search of twice the effort from another seed, on 25 random pairs of this sort, ended over 0.1 eV lower for 8 of 129 structures and as much higher for 1 (by at most 1.2 eV, or 11% of that one's binding against free atoms). It found 6 forms that the first hadn't, and missed 3. With a denser mesh (and a metal one layer thicker) or a wider sheet, the binding per atom of 12 clusters of four against free atoms moved by at most 0.09 eV (2%). Heaped less flat moved by at most 0.11 eV (10% of its mean size), but for one case whose new search missed the lowest heap, by 2.0 eV.", "doubts": ["Bulk Pd is magnetic in r²SCAN+rVV10, which the real metal isn't."], "energies_eV": {"heaped less flat, for the whole cluster (positive if flat is lower)": {"r²SCAN+rVV10": 1.41, "PBEsol": 1.68, "rev-vdW-DF2": 1.24}, "binding per atom, against lone adatoms": {"r²SCAN+rVV10": 0.17, "PBEsol": 0.16, "rev-vdW-DF2": 0.18}, "binding of the last atom, against a lone adatom": {"r²SCAN+rVV10": 0.42, "PBEsol": 0.39, "rev-vdW-DF2": 0.43}, "energy per atom over the bulk metal": {"r²SCAN+rVV10": 1.79, "PBEsol": 1.69, "rev-vdW-DF2": 1.68}, "binding per atom, against free atoms": {"r²SCAN+rVV10": 2.65, "PBEsol": 2.75, "rev-vdW-DF2": 2.34}}, "agreement_on_the_sign": {"heaped less flat, for the whole cluster (positive if flat is lower)": "all 3 methods agree", "binding per atom, against lone adatoms": "all 3 methods agree"}, "structures_in_r²SCAN+rVV10": {"surface_cell_ang": [[13.22, 0.0], [6.61, 11.44]], "flat": {"shape": "planar", "raised_atoms": 0, "distances_between_neighbours_ang": [2.85, 2.85, 2.86], "each_atom's_nearest_in_the_slab_ang": ["Se 2.38, Se 2.61, Se 2.61", "Se 2.38, Se 2.59, Se 2.60", "Se 2.38, Se 2.59, Se 2.59"], "heights_over_the_clean_slab's_highest_atom_but_H_ang": [1.59, 1.57, 1.56], "largest_move_of_a_slab_atom_but_H_ang": 0.14, "bader_charge_e": 0.09, "atoms'_Hirshfeld_moments_muB": [0.0, 0.0, 0.0], "moment_of_the_cell_muB": 0.0, "highest_filled_and_lowest_empty_level_on_the_mesh_from_the_vacuum_eV": [-4.91, -3.78], "binding_within_the_cluster_lifted_off_and_frozen_eV": 3.3, "binding_of_that_frozen_cluster_to_the_slab_eV": 4.65, "distance_to_its_periodic_image_ang": 10.4, "atoms_from_its_middle_ang": ["Pd 1.43 -0.82 0.01", "Pd -1.43 -0.82 0.00", "Pd 0.00 1.65 -0.01"], "nearest_slab_atoms_ang": ["Se 0.01 -0.01 -1.71", "Se -1.68 2.88 -1.54", "Se 1.69 2.88 -1.54", "Se -3.34 0.01 -1.55", "Se -1.65 -2.90 -1.54", "Se 3.34 0.00 -1.55", "Se 1.66 -2.90 -1.55", "Mo 0.00 1.96 -3.25", "Mo -1.70 -0.99 -3.26", "Mo 1.71 -0.99 -3.26"]}, "heaped": {"shape": "planar", "raised_atoms": 1, "distances_between_neighbours_ang": [2.54, 2.55, 2.55], "each_atom's_nearest_in_the_slab_ang": ["Se 4.83", "Se 2.35", "Se 2.35"], "heights_over_the_clean_slab's_highest_atom_but_H_ang": [4.48, 2.28, 2.28], "largest_move_of_a_slab_atom_but_H_ang": 0.03, "bader_charge_e": -0.02, "atoms'_Hirshfeld_moments_muB": [0.9, 0.5, 0.5], "moment_of_the_cell_muB": 2.0, "highest_filled_and_lowest_empty_level_on_the_mesh_from_the_vacuum_eV": [-4.89, -4.45], "binding_within_the_cluster_lifted_off_and_frozen_eV": 4.17, "binding_of_that_frozen_cluster_to_the_slab_eV": 2.38, "distance_to_its_periodic_image_ang": 10.7, "atoms_from_its_middle_ang": ["Pd 0.16 0.09 1.46", "Pd -0.71 1.05 -0.73", "Pd 0.56 -1.14 -0.73"], "nearest_slab_atoms_ang": ["Se 0.58 -1.58 -3.04", "Se -1.08 1.29 -3.04"]}}, "lone_adatom": {"binding_against_the_free_atom_eV": {"r²SCAN+rVV10": 2.48, "PBEsol": 2.59, "rev-vdW-DF2": 2.17}, "in_r²SCAN+rVV10": {"each_atom's_nearest_in_the_slab_ang": ["Se 2.42, Se 2.42, Se 2.42"], "heights_over_the_clean_slab's_highest_atom_but_H_ang": [1.34], "largest_move_of_a_slab_atom_but_H_ang": 0.16, "bader_charge_e": 0.07, "atoms'_Hirshfeld_moments_muB": [0.0], "moment_of_the_cell_muB": 0.0, "highest_filled_and_lowest_empty_level_on_the_mesh_from_the_vacuum_eV": [-5.39, -3.68]}}, "free_atom's_unpaired_electrons": {"r²SCAN+rVV10": 0.0, "PBEsol": 0.0, "rev-vdW-DF2": 0.0, "HSE06+D3(BJ)": 0.0}, "bulk_metal_cohesive_energy_eV": {"r²SCAN+rVV10": 4.44, "PBEsol": 4.44, "rev-vdW-DF2": 4.02}, "clean_slab_in_r²SCAN+rVV10": {"band_edges_from_the_vacuum_on_a_3x3_mesh_through_Gamma_eV": [-5.58, -4.01]}, "other_runs": "Those of the lone adatom, the clean slab and the other references are in this pair's record of two atoms, and each smaller cluster's in its own.", "run_times": ["relaxations with a learned potential, and not DFT, 4 runs (51 atoms): 1 to 8 s each on one shared H100.", "search for a cluster's structures on the learned potential PET-MAD-S v1.6.0 (51 atoms): 154 s on 8 vCPUs (Intel Xeon).", "search for a cluster's structures on the learned potential PET-OMat-S v1.0.0 (51 atoms): 128 s on 8 vCPUs (Intel Xeon).", "r²SCAN+rVV10 points of a first look at a cluster, in the DFT code, 6 runs (51 atoms): 11 to 18 s each on one H100.", "r²SCAN+rVV10 points of a first look at a cluster (first steps chosen on PET-MAD-S v1.6.0, corrected to them), in the DFT code, 4 runs (51 atoms): 18 to 29 s each on one H100.", "r²SCAN+rVV10 points of a first look at a cluster (first steps chosen on PET-OMat-S v1.0.0, corrected to them), in the DFT code, 2 runs (51 atoms): 17 to 26 s each on one H100.", "r²SCAN+rVV10 points that relax a cluster (first steps chosen on PET-MAD-S v1.6.0, corrected to them), in the DFT code, 2 runs (51 atoms): 17 to 19 s each on one H100.", "r²SCAN+rVV10 points that relax a cluster, with the search for lower states (first steps chosen on PET-MAD-S v1.6.0, corrected to them), in the DFT code, 3 runs (51 atoms): 29 to 59 s each on one H100.", "r²SCAN+rVV10 points that relax a cluster, with the search for lower states (first steps chosen on PET-OMat-S v1.0.0, corrected to them), in the DFT code (51 atoms): 28 s on one H100.", "PBEsol points that relax a cluster, with the search for lower states (first steps chosen on PET-MAD-S v1.6.0, corrected to them), in the DFT code, 2 runs (51 atoms): 22 to 44 s each on one H100.", "rev-vdW-DF2 points that relax a cluster, with the search for lower states (first steps chosen on PET-MAD-S v1.6.0, corrected to them), in the DFT code, 2 runs (51 atoms): 25 to 31 s each on one H100.", "r²SCAN+rVV10 single points of a cluster lifted off its slab, with the search for lower states, in the DFT code, 2 runs (3 atoms): 18 to 25 s each on one H100."]}